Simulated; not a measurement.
{"formula": "Cu5Si2Se7", "space_group": "C2", "property": "plasma frequency and Fermi velocity", "method": {"name": "r²SCAN", "program": "The DFT code and BoltzTraP2 26.3.1", "known_error": "In our tests on 28 metals, its plasma frequencies missed the measured ones by 13% in the median and were mostly too high, most of all in the magnets Fe and FeSn, at 1.7 and 2.6 times the measured."}, "notes": ["BoltzTraP2 interpolated the bands from 573 irreducible k-points. The sums over the Fermi surface are at 300 K, without spin–orbit coupling. The plasma frequency is Drude's, unscreened. All electrons are taken to have one mean free path λ, which isn't calculated. Correlations that make electrons heavier are left out."], "values": {"plasma_frequency_eV": 1.77, "rms_fermi_velocity_1e5_m_per_s": 2.32, "resistivity_times_mean_free_path_1e-16_ohm_m2": 40.0, "lowest_plasma_frequency_eV": 1.38, "highest_plasma_frequency_eV": 2.02, "resistivity_times_mean_free_path_along_best_axis_1e-16_ohm_m2": 30.7, "resistivity_times_mean_free_path_along_worst_axis_1e-16_ohm_m2": 60.9}, "structure": {"cell": {"a": 12.173, "b": 5.563, "c": 8.602, "beta": 98.47}, "sites": [["Cu", "2a", 0, 0, 0], ["Cu", "4c", 0.1422, 0.0184, 0.4336], ["Cu", "4c", 0.2109, 0.5086, 0.1412], ["Si", "4c", 0.0733, 0.4949, 0.7181], ["Se", "2b", 0, 0.7447, 0.5], ["Se", "4c", 0.0677, 0.2609, 0.216], ["Se", "4c", 0.1424, 0.7506, 0.9185], ["Se", "4c", 0.2154, 0.2705, 0.6473]], "relaxed_in": "r²SCAN", "starting_structure": "a guess, made by putting other elements into another crystal's structure, and relaxing or resizing it with learned potentials"}, "ground_state": {"method": "r²SCAN", "program": "dft", "energy_above_hull_meV_per_atom": 1, "magnetic_order": "none"}, "notes_on_the_results": {"notes": ["The plasma frequency is 2.02 eV along b, 1.86 at 4° from [101] and 1.38 at 16° from [10−1], with a root mean square of 1.77. On their own k-mesh, these sums have 0.46 states per eV and atom at the Fermi level.", "The resistivity times λ is 30.7 × 10⁻¹⁶ Ω m² along b, 38.3 at 3° from [101] and 60.9 at 23° from [10−1], with a harmonic mean of 40.0."]}, "run_times": {"this_property": ["r²SCAN single point with band energies, 5 runs (14 atoms, 192 k-points): from 37 s (bands at 85 k-points) to 96 s (bands at 573 k-points) on 16 vCPUs (AMD EPYC), summing to 5.0 min.", "BoltzTraP2, band interpolation and Boltzmann transport, 3 runs (14 atoms, 4 bands): from 4 s (85 irreducible k-points) to 5 s (573 irreducible k-points) on 4 vCPUs (AMD EPYC), summing to 13 s.", "Together these used 82 vCPU-minutes."]}}